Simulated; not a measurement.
{"property": "nucleation of a metal on a surface: a small cluster, flat against heaped", "metal": "Ta", "atoms": 4, "substrate": "bare monoclinic HfO₂(-111)", "series": ["Ta clusters on bare monoclinic HfO₂(-111), by the number of atoms", "Clusters of 4 atoms on bare monoclinic HfO₂(-111), by the metal", "Clusters of 4 Ta atoms, by the substrate"], "slab": "The slab was cut from the bulk crystal, with 3 trilayers, of which the lowest is held. Its back is bare and relaxed. Its cell has 108 atoms.", "method": "Plane-wave PAW DFT, with a dipole correction, a 2×2 k-mesh and 0.03 eV of Gaussian smearing, from which the energies are extrapolated to none. r²SCAN+rVV10 (cutoff 570 eV) chose the structures. PBEsol (510 eV) and rev-vdW-DF2 (510 eV) relaxed those again wherever they give a value, with no wider search. All are on r²SCAN+rVV10's lattice. HSE06+D3(BJ) (510 eV) gives single points on r²SCAN+rVV10's structures. In the DFT code each final energy had a search for lower electronic states with collinear spins, which doesn't try every magnetic order. There is no spin–orbit, zero-point or thermal term, and no vibrations were calculated. The free atom is in each method's lowest state, which needn't be the real atom's.", "search": "The learned potentials PET-MAD-S v1.6.0 and PET-OMat-S v1.0.0 (with D3) and a third one relaxed 450 random, grown and altered starts, and any that split or came within 4.3 Å of its periodic image was dropped. r²SCAN+rVV10 at 450 eV on a 1×1 k-mesh shifted off Γ began to relax 18 of their low structures, and went on with 8, of which 2 had the full settings. A potential also chose some of the relaxations' steps, but every structure here ends on DFT's own forces (at most 0.06 eV/Å, or 0.08 in the other relaxed methods).", "definitions": "A cluster is heaped if an atom sits on top of others, or stands over 1.2 Å above one and clearly further from the slab, so an upright one counts. Any other is called flat, and can be tilted, puckered or even three-dimensional. Either may be a saddle. One under which a bond of the slab has parted counts apart, as reacted. Reactions, alloying and defects weren't searched for. But for their difference, the energies are of the lower of flat and heaped, and a positive binding is a gain.", "known_errors": "This method missed our own marks against measurements. In r²SCAN+rVV10, dimers' binding on metals had a median error of 47% (0.09 eV; always guessing the measured median gives 34%), too strong in 6 of 14, with the right sign in 10 of 11 changes over 0.1 eV. Lone atoms' binding, nearly all on metals, had a median error of 26% (0.53 eV; always guessing the measured median gives 15%), too strong in 21 of 26, with the right sign in 48 of 62 changes over 0.1 eV. Whether the flat cluster of six is the lower gave the observed wetting in 50 of 59 pairs, and wrongly said 'wets' in 9 and 'does not wet' in 0, while guessing that metals alone are wetted gets 50. No nitride, silica or passivated face was among these. A search of twice the effort from another seed, on 25 random pairs of this sort, ended over 0.1 eV lower for 8 of 129 structures and as much higher for 1 (by at most 1.2 eV, or 11% of that one's binding against free atoms). It found 6 forms that the first hadn't, and missed 3. With a denser mesh (and a metal one layer thicker) or a wider sheet, the binding per atom of 12 clusters of four against free atoms moved by at most 0.09 eV (2%). Heaped less flat moved by at most 0.11 eV (10% of its mean size), but for one case whose new search missed the lowest heap, by 2.0 eV.", "doubts": ["Some of these results are doubtful; see the notes after them."], "energies_eV": {"heaped less flat, for the whole cluster (positive if flat is lower)": {"r²SCAN+rVV10": 0.38, "PBEsol": 0.32, "rev-vdW-DF2": 0.14, "HSE06+D3(BJ)": 0.37}, "binding per atom, against lone adatoms": {"r²SCAN+rVV10": 2.2, "PBEsol": 2.41, "rev-vdW-DF2": 2.27, "HSE06+D3(BJ)": 2.24}, "binding of the last atom, against a lone adatom": {"r²SCAN+rVV10": 2.79, "PBEsol": 2.97, "rev-vdW-DF2": 2.79}, "energy per atom over the bulk metal": {"r²SCAN+rVV10": 2.54, "PBEsol": 2.55, "rev-vdW-DF2": 2.46}, "binding per atom, against free atoms": {"r²SCAN+rVV10": 5.76, "PBEsol": 6.39, "rev-vdW-DF2": 5.8, "HSE06+D3(BJ)": 5.61}, "binding against two clusters, of 2 and 2 atoms": {"r²SCAN+rVV10": 3.73, "PBEsol": 4.23, "rev-vdW-DF2": 3.94, "HSE06+D3(BJ)": 3.85}}, "agreement_on_the_sign": {"heaped less flat, for the whole cluster (positive if flat is lower)": "all 4 methods agree", "binding per atom, against lone adatoms": "all 4 methods agree"}, "structures_in_r²SCAN+rVV10": {"surface_cell_ang": [[11.87, 0.0], [-4.94, 11.03]], "flat": {"shape": "planar", "raised_atoms": 0, "distances_between_neighbours_ang": [2.42, 2.5, 2.56, 2.86, 2.88], "each_atom's_nearest_in_the_slab_ang": ["O 2.17, O 2.17", "O 2.14, O 2.23", "O 2.14", "O 2.09"], "heights_over_the_clean_slab's_highest_atom_but_H_ang": [0.81, 0.94, 1.23, 1.4], "largest_move_of_a_slab_atom_but_H_ang": 0.32, "bader_charge_e": 1.23, "atoms'_Hirshfeld_moments_muB": [-0.1, -0.3, 0.7, -0.3], "moment_of_the_cell_muB": 0.0, "highest_filled_and_lowest_empty_level_on_the_mesh_from_the_vacuum_eV": [-3.82, -3.14], "binding_within_the_cluster_lifted_off_and_frozen_eV": 13.57, "binding_of_that_frozen_cluster_to_the_slab_eV": 9.48, "distance_to_its_periodic_image_ang": 8.8, "atoms_from_its_middle_ang": ["Ta -0.97 1.11 -0.28", "Ta -1.37 -1.72 -0.16", "Ta 1.00 -0.96 0.13", "Ta 1.34 1.57 0.31"], "nearest_slab_atoms_ang": ["O 2.01 2.65 -1.35", "O 2.14 -1.48 -1.61", "O -1.83 -1.53 -2.24", "O -1.13 0.92 -2.44", "O -1.15 3.16 -0.99", "O -1.51 -3.77 -1.02", "Hf 0.14 -0.87 -2.51", "Hf 0.21 2.52 -2.56", "Hf -3.13 0.26 -2.18", "Hf -3.22 -3.15 -2.03", "Hf 3.19 0.53 -1.87", "O -4.28 -1.33 -1.61", "O -3.73 2.38 -1.63"]}, "heaped": {"shape": "three-dimensional", "raised_atoms": 1, "distances_between_neighbours_ang": [2.55, 2.61, 2.62, 2.64, 2.67, 2.81], "each_atom's_nearest_in_the_slab_ang": ["O 2.12", "O 2.19, O 2.25", "O 2.20, O 2.42", "O 4.54"], "heights_over_the_clean_slab's_highest_atom_but_H_ang": [1.36, 0.92, 0.86, 3.08], "largest_move_of_a_slab_atom_but_H_ang": 0.4, "bader_charge_e": 0.98, "atoms'_Hirshfeld_moments_muB": [-0.3, 0.1, -0.2, 0.6], "moment_of_the_cell_muB": 0.0, "highest_filled_and_lowest_empty_level_on_the_mesh_from_the_vacuum_eV": [-3.59, -2.87], "binding_within_the_cluster_lifted_off_and_frozen_eV": 15.39, "binding_of_that_frozen_cluster_to_the_slab_eV": 7.27, "distance_to_its_periodic_image_ang": 9.5, "atoms_from_its_middle_ang": ["Ta 1.51 -0.44 -0.19", "Ta -0.87 -1.23 -0.64", "Ta -0.24 1.51 -0.70", "Ta -0.40 0.16 1.53"], "nearest_slab_atoms_ang": ["O 2.56 -0.91 -1.98", "O -1.12 -3.24 -1.46", "O -0.48 3.56 -1.48", "O -1.46 -1.06 -2.80", "O -0.67 1.42 -3.07", "Hf 0.56 -0.36 -2.93", "Hf 0.72 2.98 -3.11", "Hf -2.80 -2.67 -2.57", "Hf -2.61 0.75 -2.66", "O -3.83 -0.84 -2.00"]}}, "states_in_HSE06+D3(BJ)": {"flat": {"moment_of_the_cell_muB": 0.0, "highest_filled_and_lowest_empty_level_on_the_mesh_from_the_vacuum_eV": [-3.93, -2.84]}, "heaped": {"moment_of_the_cell_muB": 0.0, "highest_filled_and_lowest_empty_level_on_the_mesh_from_the_vacuum_eV": [-3.6, -2.51]}, "clean slab": {"band_edges_from_the_vacuum_on_a_2x2_mesh_through_Gamma_eV": [-7.52, -1.91]}, "D3's_part_of_heaped_less_flat_which_can_jump_with_coordination_eV": 0.23}, "lone_adatom": {"binding_against_the_free_atom_eV": {"r²SCAN+rVV10": 3.57, "PBEsol": 3.98, "rev-vdW-DF2": 3.53, "HSE06+D3(BJ)": 3.37}, "in_r²SCAN+rVV10": {"each_atom's_nearest_in_the_slab_ang": ["O 1.93, O 2.16"], "heights_over_the_clean_slab's_highest_atom_but_H_ang": [0.68], "largest_move_of_a_slab_atom_but_H_ang": 0.35, "bader_charge_e": 0.54, "atoms'_Hirshfeld_moments_muB": [0.8], "moment_of_the_cell_muB": 1.0, "highest_filled_and_lowest_empty_level_on_the_mesh_from_the_vacuum_eV": [-4.09, -2.88]}}, "free_atom's_unpaired_electrons": {"r²SCAN+rVV10": 3.0, "PBEsol": 3.0, "rev-vdW-DF2": 3.0, "HSE06+D3(BJ)": 3.0}, "bulk_metal_cohesive_energy_eV": {"r²SCAN+rVV10": 8.3, "PBEsol": 8.93, "rev-vdW-DF2": 8.26}, "clean_slab_in_r²SCAN+rVV10": {"band_edges_from_the_vacuum_on_a_2x2_mesh_through_Gamma_eV": [-6.84, -2.35]}, "other_runs": "Those of the lone adatom, the clean slab and the other references are in this pair's record of two atoms, and each smaller cluster's in its own.", "notes_on_the_results": {"doubts": ["With 1 and 2 Ta a reacted structure lies lower in r²SCAN+rVV10, so the intact ones that the energies use are only metastable."]}, "run_times": ["relaxations with a learned potential, and not DFT, 5 runs (112 atoms): 1 to 30 s each on one shared H100.", "search for a cluster's structures on the learned potential PET-MAD-S v1.6.0 (112 atoms): 650 s on 8 vCPUs (AMD EPYC).", "search for a cluster's structures on the learned potential PET-OMat-S v1.0.0 (112 atoms): 445 s on 8 vCPUs (AMD EPYC).", "r²SCAN+rVV10 points of a first look at a cluster, in the DFT code, 12 runs (112 atoms): 346 to 2,066 s each on 8 vCPUs (AMD EPYC, Intel Xeon).", "r²SCAN+rVV10 points of a first look at a cluster (first steps chosen on PET-MAD-S v1.6.0, corrected to them), in the DFT code, 3 runs (112 atoms): 536 to 938 s each on 8 vCPUs (AMD EPYC, Intel Xeon).", "r²SCAN+rVV10 points of a first look at a cluster (first steps chosen on PET-OMat-S v1.0.0, corrected to them), in the DFT code, 3 runs (112 atoms): 467 to 1,766 s each on 8 vCPUs (AMD EPYC, Intel Xeon).", "r²SCAN+rVV10 points that relax a cluster (first steps chosen on PET-OMat-S v1.0.0, corrected to them), in the DFT code, 2 runs (112 atoms): 250 to 340 s each on 8 vCPUs (AMD EPYC).", "r²SCAN+rVV10 points that relax a cluster, in the DFT code, 5 runs (112 atoms): 360 to 804 s each on 8 vCPUs (AMD EPYC).", "r²SCAN+rVV10 points that relax a cluster (first steps chosen on PET-MAD-S v1.6.0, corrected to them), in the DFT code (112 atoms): 721 s on 8 vCPUs (AMD EPYC).", "r²SCAN+rVV10 points that relax a cluster, with the search for lower states (first steps chosen on PET-OMat-S v1.0.0, corrected to them), in the DFT code (112 atoms): 3,683 s on 16 vCPUs (Intel Xeon).", "r²SCAN+rVV10 points that relax a cluster, with the search for lower states, in the DFT code (112 atoms): 4,709 s on 16 vCPUs (Intel Xeon).", "PBEsol points that relax a cluster, with the search for lower states (first steps chosen on PET-OMat-S v1.0.0, corrected to them), in the DFT code (112 atoms): 554 s on 16 vCPUs (AMD EPYC).", "rev-vdW-DF2 points that relax a cluster, with the search for lower states (first steps chosen on PET-OMat-S v1.0.0, corrected to them), in the DFT code (112 atoms): 833 s on 16 vCPUs (AMD EPYC).", "HSE06+D3(BJ) single point, with no result as it ran out of memory, 2 runs: 2,708 to 10,624 s each on 32 vCPUs (AMD EPYC, AMD EPYC 9755).", "HSE06+D3(BJ) single point of a cluster on its slab, with the search for lower states, in the DFT code, 2 runs (112 atoms): 10,413 to 11,207 s each on 60 vCPUs (Intel Xeon).", "r²SCAN+rVV10 single points of a cluster lifted off its slab, with the search for lower states, in the DFT code, 2 runs (4 atoms): 220 to 357 s each on 8 vCPUs (Intel Xeon).", "PBEsol points that relax a cluster, with the search for lower states, in the DFT code (112 atoms): 2,613 s on 16 vCPUs (Intel Xeon).", "rev-vdW-DF2 points that relax a cluster, with the search for lower states, in the DFT code (112 atoms): 710 s on 16 vCPUs (AMD EPYC)."]}